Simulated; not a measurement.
{"material": "P4₂/n Hf₃Ge(110) on R-3c NdAlO₃(10-14)", "family": "metals on semiconductors and insulators", "design": {"substrate": "NdAlO3", "film": "Hf3Ge", "fit": 1}, "method": "One abrupt interface between two stoichiometric slabs in vacuum, at 0 K, with the film strained to the substrate. Indices are on the axes of each space group's standard setting. Each crystal was relaxed beforehand in r²SCAN+rVV10 in VASP. The learned potential PET-MAD ranked its faces and endings, and with D3 chose the arrangement, and but for magnetic metals and some other magnets set the film's thinning and inner displacements and each slab's far face, which DFT holds as they are. r²SCAN+rVV10 in our DFT code (PAW, 480 eV, dipole correction) relaxed up to 6 Å on each side of the interface, and the same atoms of each slab alone, for up to three pairs of endings. The values are those of the pair with the highest work of separation less the cost of its two cuts, which is the potential's less what the bare slabs gain in DFT. Band edges are those of the unstrained bulk crystals in HSE06, plus any spin–orbit shift from r²SCAN in VASP, lined up by the atoms' potentials in each slab's middle, and followed to the interface along any field there.", "check_against_measurements": {"summary": "The barriers were compared with published measurements on 249 pairs, whatever face was measured and with a pair's two barriers related by its measured gap, and were 0.45 eV off for electrons and 0.53 for holes (root mean square), with the largest misses on wide gaps. Their differences between two substrates under one metal beat predicting none, though for electrons only narrowly without the gaps of over 5 eV, but those between two metals on one substrate didn't: they were 0.44 eV off against 0.38, though 70% of those measured at 0.2 eV or more had the right sign. The works were compared with those of 62 pairs, mostly from liquid drops on ceramics or glass and then raised by 28% (the median by which the solid metals' calculated surface energies exceed their liquids' measured surface tensions), and were 0.76 J/m² too high on average, most of all on nitrides, SiC and diamond, and their differences were worse than predicting none (1.04 against 0.54 J/m²). The dipole is unchecked. Where two metals' barriers were calculated to differ by 0.65 eV or more, the measured difference was typically a third of that, so a ranking of metals is the calculation's, and may not hold in real contacts. The 25 electron barriers that were calculated at 0.6 eV or less, with 1.5 eV or more for holes, were 0.5 eV too low on average. About a fifth of the library was added after this comparison: most of its magnets, ordered alloys and semimetals, every crystal of over 24 atoms, and those with Pr, Nd or a noble gas. Eleven electron barriers with those metals, seven of them Cr's, were then 0.77 eV off, or 0.43 without Cr on BN, which was 2.2 eV too low. Three more were stopped unfinished.", "properties": {"electron barrier": {"bar": "missed, with an error in a change of substrate of 0.63 eV, against a bar of 0.40 and 1.31 for predicting no change", "least_change_taken_as_resolved": "0.65 eV"}, "hole barrier": {"bar": "missed, with an error in a change of substrate of 0.80 eV, against a bar of 0.40 and 1.71 for predicting no change", "least_change_taken_as_resolved": "0.8 eV"}}, "failed": {"a barrier's change between two metals on one substrate": "an error of 0.44 eV, against a bar of 0.40 and 0.38 for predicting no change", "work of separation": "an error in a change of 1.04 J/m², against a bar of 0.45 and 0.54 for predicting no change"}}, "known_limit": "Against measurements of liquid metals on crystals with a gap, this method's works of separation did worse than predicting no change. They are those of ideal, clean faces, and can be many times the measured ones, above all on diamond, SiC and nitrides.", "warnings": ["The 4f electrons of Nd are held in the core, as for a trivalent atom, by pslibrary's PAW files with an added f projector that was set by agreement with VASP.", "In real NdAlO₃, 4f levels can lie inside this gap, which may then be narrower by half an eV or more, and neither code has them.", "Only those faces of Hf₃Ge that have small cells were tried, so it may have one of lower energy.", "Nothing tests how far the two crystals would react in time, or whether this interface could be grown. Other faces, endings or oxygen contents can give very different values."], "caution": "Some of these results are doubtful; see the notes after them.", "substrate": {"formula": "NdAlO3", "space_group": "R-3c", "lattice_lengths_A": [5.316, 5.316, 12.875], "face": "(10-14)", "cells_in_the_ending": 1, "outer_planes_before_relaxing": "O₂, Nd₂Al₂O₂ at 1.2 Å, O₄ at 2.5 Å (the cut goes through a plane of O₄, and leaves it partly filled, with O₂)", "on_the_relaxed_bare_face": "each element's outermost atom lies at a depth of 0.0 Å for O, 1.0 Å for Nd and 1.1 Å for Al", "hse06_gap_eV": 5.68, "r2scan_rvv10_gap_without_spin_orbit_coupling_eV": 4.71, "spin_orbit_coupling_included": true, "bare_ionisation_energy_eV": 7.94, "bare_electron_affinity_eV": 2.27}, "film": {"formula": "Hf3Ge", "space_group": "P4_2/n", "lattice_lengths_A": [10.888, 10.888, 5.394], "face": "(110)", "cells_in_the_ending": 1, "outer_planes_before_relaxing": "Hf₄, Hf₄ at 0.5 Å, Hf₂ at 1.7 Å, Ge₂ at 2.2 Å", "on_the_relaxed_bare_face": "each element's outermost atom lies at a depth of 0.0 Å for Hf and 2.3 Å for Ge", "note": "The lattice lengths are the unstrained crystal's, and the bare levels the strained film's.", "bare_work_function_eV": 3.89}, "fit": "1 cell of Hf₃Ge(110) on 2 of NdAlO₃(10-14), with [001] along [1-210], in 79.6 Å² and 204 atoms; the film is strained by −1.4% and −2.7% in the plane and +1.5% along its normal", "values": {"electron_barrier_eV": 1.26, "hole_barrier_eV": 4.41, "work_of_separation_J_per_m2": 2.33, "shortest_distance_across_A": 2.05, "interface_dipole_eV": 0.36}, "standard_errors": {}, "definitions": {"electron_barrier_eV": "The substrate's conduction edge less the Fermi level.", "hole_barrier_eV": "The Fermi level less the substrate's valence edge.", "work_of_separation_J_per_m2": "The energy to part the interface into two relaxed slabs, with the film still strained.", "shortest_distance_across_A": "The shortest distance between an atom of the substrate and one of the film.", "interface_dipole_eV": "How far joining raises the film's levels against the substrate's, from where a common vacuum level puts them."}, "search": ["the learned potential PET-MAD, with D3's dispersion, relaxed 48 placings of 3 pairs of endings, and has a work of separation of 2.40 J/m² for this one", "NdAlO₃ ends, before relaxing and in one cell of its face, in O₂, Nd₂Al₂O₂ at 1.2 Å, O₄ at 2.5 Å (the cut goes through a plane of O₄, and leaves it partly filled, with O₂)", "Hf₃Ge ends, before relaxing and in one cell of its face, in Hf₄, Hf₄ at 0.5 Å, Hf₂ at 1.7 Å, Ge₂ at 2.2 Å", "the potential has no spin, and was given La in place of Nd"], "other_endings": ["in the same DFT with Hf₃Ge ending in Hf₄, Hf₂Ge₂ at 0.5 Å, Ge₂ at 1.1 Å, Hf₂ at 1.6 Å, which ranks 0.15 J/m² behind: electron barrier 0.95 eV, hole barrier 4.72 eV, dipole +0.24 eV and work of separation 2.12 J/m², with a bare work function of 3.46 eV for Hf₃Ge and Hf–O nearest across (its joined cell's furthest atom, of Hf, moved 0.51 Å)", "in the same DFT with Hf₃Ge ending in Hf₂, Ge₂ at 0.5 Å, Hf₂Ge₂ at 1.1 Å, Hf₄ at 1.6 Å, which ranks 0.35 J/m² behind: electron barrier 1.29 eV, hole barrier 4.38 eV, dipole +0.05 eV and work of separation 1.99 J/m², with a bare work function of 3.61 eV for Hf₃Ge and Hf–O nearest across (its joined cell's furthest atom, of Hf, moved 0.56 Å)"], "bonding": "shortest distance across 2.05 Å (Hf–O, the film's atom first); contacts within 1.17 times their covalent radii and 0.7 Å of both atoms' shortest: Hf–O 13.8 per nm² at 2.05–2.67 Å, Hf–Al 1.3 per nm² at 2.88 Å, Hf–Nd 1.3 per nm² at 3.60 Å", "structure": {"cell_A": [[5.316, 0.0, 0.0], [0.0, 14.98, 0.0], [0.0, 0.0, 48.0]], "symbols": "O O Nd Nd Al Al O O O O O O Nd Nd Al Al O O O O O O Nd Nd Al Al O O O O O O Nd Nd Al Al O O O O O O Nd Nd Al Al O O O O O O Nd Nd Al Al O O O O O O Nd Nd Al Al O O O O O O Nd Nd Al Al O O O O O O Nd Nd Al Al O O O O O O Nd Nd Al Al O O O O O O Nd Nd Al Al O O O O O O Nd Nd Al Al O O O O O O Nd Nd Al Al O O O O O O Nd Nd Al Al O O O O Hf Hf Ge Ge Hf Hf Ge Ge Hf Hf Hf Hf Hf Hf Hf Hf Ge Ge Hf Hf Ge Ge Hf Hf Hf Hf Hf Hf Hf Hf Hf Hf Hf Hf Ge Ge Hf Hf Ge Ge Hf Hf Hf Hf Hf Hf Hf Hf Ge Ge Hf Hf Ge Ge Hf Hf Hf Hf Hf Hf Hf Hf Hf Hf", "substrate_atoms": 140, "positions_from_the_learned_potential_A": [[1.67, 3.62, 7.14], [3.64, 7.37, 7.15], [2.65, 1.73, 8.11], [2.67, 5.48, 8.11], [5.1, 7.36, 8.24], [0.21, 3.61, 8.24], [0.04, 1.73, 8.11], [5.28, 5.48, 8.11], [3.89, 3.57, 9.27], [1.42, 7.32, 9.28], [4.12, 14.9, 9.75], [1.19, 3.67, 9.75], [5.31, 5.48, 10.87], [0.01, 1.74, 10.87], [2.66, 3.62, 10.85], [2.65, 7.37, 10.85], [2.76, 5.49, 10.85], [2.55, 1.75, 10.85], [1.21, 7.26, 12.07], [4.11, 3.52, 12.06], [1.45, 3.74, 12.34], [3.86, 14.97, 12.34], [2.66, 1.76, 13.54], [2.66, 5.5, 13.54], [0.0, 7.38, 13.54], [0.0, 3.63, 13.54], [0.25, 1.76, 13.54], [5.07, 5.5, 13.54], [3.86, 3.47, 14.74], [1.45, 7.21, 14.74], [4.11, 0.08, 14.98], [1.2, 3.82, 14.98], [0.0, 5.53, 16.18], [0.0, 1.79, 16.18], [2.66, 3.66, 16.18], [2.66, 7.4, 16.18], [2.91, 5.53, 16.18], [2.41, 1.79, 16.18], [1.2, 7.24, 17.37], [4.11, 3.5, 17.37], [1.45, 3.85, 17.62], [3.86, 0.11, 17.62], [2.66, 1.82, 18.82], [2.66, 5.56, 18.82], [0.0, 7.43, 18.82], [0.0, 3.69, 18.82], [0.25, 1.82, 18.82], [5.07, 5.56, 18.82], [3.92, 3.55, 20.08], [1.4, 7.34, 20.08], [4.09, 0.07, 20.31], [1.24, 3.76, 20.26], [0.01, 5.59, 21.46], [0.02, 1.81, 21.47], [2.67, 3.68, 21.46], [2.66, 7.44, 21.46], [2.77, 5.55, 21.44], [2.56, 1.78, 21.56], [1.31, 7.35, 22.75], [4.07, 3.65, 22.71], [1.44, 3.75, 22.92], [3.93, 14.88, 23.09], [2.69, 1.88, 24.08], [2.67, 5.6, 24.05], [0.0, 14.97, 24.3], [0.03, 3.79, 24.11], [0.07, 1.88, 24.19], [5.29, 5.59, 24.04], [4.03, 3.64, 25.37], [1.31, 7.46, 25.5], [1.67, 11.11, 7.14], [3.64, 14.86, 7.15], [2.65, 9.22, 8.11], [2.67, 12.97, 8.11], [5.1, 14.85, 8.24], [0.21, 11.1, 8.24], [0.04, 9.22, 8.11], [5.28, 12.97, 8.11], [3.89, 11.06, 9.27], [1.42, 14.81, 9.28], [4.12, 7.41, 9.75], [1.19, 11.16, 9.75], [5.31, 12.97, 10.87], [0.01, 9.23, 10.87], [2.66, 11.11, 10.85], [2.65, 14.86, 10.85], [2.76, 12.98, 10.85], [2.55, 9.24, 10.85], [1.21, 14.75, 12.07], [4.11, 11.01, 12.06], [1.45, 11.23, 12.34], [3.86, 7.48, 12.34], [2.66, 9.25, 13.54], [2.66, 12.99, 13.54], [0.0, 14.87, 13.54], [0.0, 11.12, 13.54], [0.25, 9.25, 13.54], [5.07, 12.99, 13.54], [3.86, 10.96, 14.74], [1.45, 14.7, 14.74], [4.11, 7.57, 14.98], [1.2, 11.31, 14.98], [0.0, 13.02, 16.18], [0.0, 9.28, 16.18], [2.66, 11.15, 16.18], [2.66, 14.9, 16.18], [2.91, 13.02, 16.18], [2.41, 9.28, 16.18], [1.2, 14.73, 17.37], [4.11, 10.99, 17.37], [1.45, 11.34, 17.62], [3.86, 7.6, 17.62], [2.66, 9.31, 18.82], [2.66, 13.05, 18.82], [-0.0, 14.92, 18.82], [0.0, 11.18, 18.82], [0.25, 9.31, 18.82], [5.07, 13.05, 18.82], [3.91, 11.05, 20.09], [1.38, 14.84, 20.13], [4.08, 7.56, 20.26], [1.22, 11.27, 20.31], [5.31, 13.07, 21.5], [5.31, 9.35, 21.46], [2.67, 11.25, 21.55], [2.66, 14.87, 21.57], [2.78, 13.07, 21.42], [2.57, 9.34, 21.57], [1.27, 14.78, 22.93], [4.13, 11.25, 22.77], [1.44, 11.36, 23.08], [3.91, 7.43, 22.91], [2.62, 9.23, 24.05], [2.61, 13.06, 24.7], [0.0, 7.4, 24.16], [0.0, 11.07, 24.2], [0.03, 9.25, 23.98], [5.3, 13.13, 24.87], [3.84, 11.0, 25.37], [1.34, 0.29, 25.7], [2.56, 13.09, 40.85], [0.05, 5.59, 40.86], [1.2, 0.4, 40.62], [1.41, 7.88, 40.62], [3.89, 0.73, 39.95], [4.04, 8.23, 39.95], [3.93, 10.91, 40.0], [3.99, 3.42, 39.99], [1.3, 10.36, 39.57], [1.31, 2.87, 39.56], [5.31, 13.13, 39.33], [2.61, 5.64, 39.34], [2.65, 12.62, 37.89], [5.27, 5.12, 37.89], [1.45, 0.38, 37.77], [1.16, 7.87, 37.77], [4.15, 14.8, 37.35], [3.78, 7.31, 37.35], [4.14, 10.0, 37.35], [3.79, 2.51, 37.34], [1.51, 10.35, 36.74], [1.1, 2.86, 36.74], [0.13, 12.71, 36.17], [2.48, 5.21, 36.17], [0.0, 0.86, 35.01], [2.61, 8.36, 35.01], [2.76, 14.31, 34.94], [5.16, 6.82, 34.94], [5.16, 3.97, 34.53], [2.77, 11.46, 34.53], [2.6, 2.44, 34.46], [0.01, 9.93, 34.46], [2.49, 5.56, 33.28], [0.12, 13.05, 33.28], [1.11, 7.91, 32.75], [1.5, 0.42, 32.75], [3.81, 8.27, 32.13], [4.12, 0.78, 32.13], [3.78, 3.47, 32.1], [4.14, 10.96, 32.1], [1.16, 2.92, 31.67], [1.45, 10.4, 31.76], [5.27, 5.66, 31.55], [2.65, 13.14, 31.63], [2.66, 5.14, 29.98], [5.28, 12.65, 30.13], [1.43, 7.88, 29.91], [1.21, 0.38, 29.95], [4.13, 7.36, 29.5], [3.84, 14.81, 29.58], [4.12, 2.54, 29.47], [3.78, 10.04, 29.55], [1.43, 2.83, 28.9], [1.07, 10.39, 29.06], [0.12, 5.29, 28.35], [2.49, 12.75, 28.45], [0.04, 8.39, 27.04], [2.73, 0.78, 27.25], [2.66, 7.04, 27.15], [5.29, 14.29, 27.2], [5.17, 11.54, 26.98], [2.82, 3.9, 26.96], [2.56, 10.2, 26.88], [0.07, 2.2, 26.44]], "relaxed_positions_A": [[1.67, 3.62, 7.14], [3.64, 7.37, 7.15], [2.65, 1.73, 8.11], [2.67, 5.48, 8.11], [5.1, 7.36, 8.24], [0.21, 3.61, 8.24], [0.04, 1.73, 8.11], [5.28, 5.48, 8.11], [3.89, 3.57, 9.27], [1.42, 7.32, 9.28], [4.12, 14.9, 9.75], [1.19, 3.67, 9.75], [5.31, 5.48, 10.87], [0.01, 1.74, 10.87], [2.66, 3.62, 10.85], [2.65, 7.37, 10.85], [2.76, 5.49, 10.85], [2.55, 1.75, 10.85], [1.21, 7.26, 12.07], [4.11, 3.52, 12.06], [1.45, 3.74, 12.34], [3.86, 14.97, 12.34], [2.66, 1.76, 13.54], [2.66, 5.5, 13.54], [0.0, 7.38, 13.54], [0.0, 3.63, 13.54], [0.25, 1.76, 13.54], [5.07, 5.5, 13.54], [3.86, 3.47, 14.74], [1.45, 7.21, 14.74], [4.11, 0.08, 14.98], [1.2, 3.82, 14.98], [0.0, 5.53, 16.18], [0.0, 1.79, 16.18], [2.66, 3.66, 16.18], [2.66, 7.4, 16.18], [2.91, 5.53, 16.18], [2.41, 1.79, 16.18], [1.2, 7.24, 17.37], [4.11, 3.5, 17.37], [1.45, 3.85, 17.62], [3.86, 0.11, 17.62], [2.66, 1.82, 18.82], [2.66, 5.56, 18.82], [0.0, 7.43, 18.82], [0.0, 3.69, 18.82], [0.25, 1.82, 18.82], [5.07, 5.56, 18.82], [3.85, 3.5, 19.99], [1.46, 7.3, 20.01], [4.12, 0.15, 20.28], [1.18, 3.83, 20.29], [0.01, 5.62, 21.44], [0.03, 1.82, 21.42], [2.68, 3.71, 21.44], [2.67, 7.44, 21.43], [2.89, 5.57, 21.35], [2.45, 1.81, 21.52], [1.28, 7.3, 22.65], [4.17, 3.6, 22.58], [1.55, 3.88, 22.96], [3.93, 14.99, 22.97], [2.71, 1.88, 24.04], [2.7, 5.68, 24.09], [0.02, 14.95, 24.16], [0.02, 3.83, 23.98], [0.2, 1.9, 24.08], [5.19, 5.63, 23.95], [4.0, 3.59, 25.23], [1.36, 7.57, 25.4], [1.67, 11.11, 7.14], [3.64, 14.86, 7.15], [2.65, 9.22, 8.11], [2.67, 12.97, 8.11], [5.1, 14.85, 8.24], [0.21, 11.1, 8.24], [0.04, 9.22, 8.11], [5.28, 12.97, 8.11], [3.89, 11.06, 9.27], [1.42, 14.81, 9.28], [4.12, 7.41, 9.75], [1.19, 11.16, 9.75], [5.31, 12.97, 10.87], [0.01, 9.23, 10.87], [2.66, 11.11, 10.85], [2.65, 14.86, 10.85], [2.76, 12.98, 10.85], [2.55, 9.24, 10.85], [1.21, 14.75, 12.07], [4.11, 11.01, 12.06], [1.45, 11.23, 12.34], [3.86, 7.48, 12.34], [2.66, 9.25, 13.54], [2.66, 12.99, 13.54], [0.0, 14.87, 13.54], [0.0, 11.12, 13.54], [0.25, 9.25, 13.54], [5.07, 12.99, 13.54], [3.86, 10.96, 14.74], [1.45, 14.7, 14.74], [4.11, 7.57, 14.98], [1.2, 11.31, 14.98], [0.0, 13.02, 16.18], [0.0, 9.28, 16.18], [2.66, 11.15, 16.18], [2.66, 14.9, 16.18], [2.91, 13.02, 16.18], [2.41, 9.28, 16.18], [1.2, 14.73, 17.37], [4.11, 10.99, 17.37], [1.45, 11.34, 17.62], [3.86, 7.6, 17.62], [2.66, 9.31, 18.82], [2.66, 13.05, 18.82], [0.0, 14.92, 18.82], [0.0, 11.18, 18.82], [0.25, 9.31, 18.82], [5.07, 13.05, 18.82], [3.85, 11.0, 19.99], [1.43, 14.8, 20.06], [4.12, 7.63, 20.26], [1.17, 11.34, 20.31], [5.31, 13.11, 21.47], [5.3, 9.39, 21.4], [2.67, 11.29, 21.49], [2.67, 14.89, 21.53], [2.9, 13.09, 21.28], [2.47, 9.37, 21.49], [1.26, 14.74, 22.8], [4.19, 11.23, 22.61], [1.5, 11.49, 23.02], [3.86, 7.52, 22.9], [2.58, 9.31, 23.92], [2.56, 13.0, 24.78], [0.03, 7.47, 24.05], [-0.02, 11.13, 24.08], [0.14, 9.31, 23.79], [5.22, 13.12, 24.69], [3.79, 10.94, 25.23], [1.31, 0.24, 25.61], [2.54, 12.98, 40.81], [0.02, 5.49, 40.81], [1.18, 0.3, 40.58], [1.38, 7.78, 40.58], [3.87, 0.63, 39.91], [4.01, 8.12, 39.91], [3.91, 10.81, 39.96], [3.97, 3.32, 39.95], [1.28, 10.26, 39.52], [1.29, 2.77, 39.52], [5.29, 13.02, 39.29], [2.59, 5.54, 39.3], [2.63, 12.51, 37.85], [5.25, 5.02, 37.85], [1.43, 0.27, 37.72], [1.14, 7.77, 37.73], [4.13, 14.7, 37.31], [3.76, 7.21, 37.31], [4.11, 9.9, 37.3], [3.77, 2.4, 37.3], [1.49, 10.25, 36.7], [1.08, 2.76, 36.7], [0.1, 12.6, 36.13], [2.46, 5.11, 36.13], [-0.02, 0.76, 34.97], [2.59, 8.25, 34.97], [2.74, 14.21, 34.9], [5.14, 6.72, 34.9], [5.14, 3.87, 34.49], [2.74, 11.36, 34.49], [2.58, 2.34, 34.42], [-0.01, 9.83, 34.42], [2.47, 5.46, 33.24], [0.1, 12.94, 33.24], [1.09, 7.81, 32.71], [1.48, 0.32, 32.71], [3.78, 8.17, 32.09], [4.1, 0.68, 32.09], [3.76, 3.37, 32.06], [4.12, 10.86, 32.06], [1.14, 2.81, 31.62], [1.43, 10.3, 31.72], [5.26, 5.56, 31.51], [2.63, 13.05, 31.55], [2.64, 5.05, 29.94], [5.27, 12.57, 30.09], [1.39, 7.79, 29.89], [1.2, 0.31, 29.9], [4.09, 7.28, 29.47], [3.83, 14.73, 29.51], [4.13, 2.47, 29.4], [3.72, 9.97, 29.5], [1.46, 2.75, 28.81], [1.02, 10.28, 29.0], [0.14, 5.25, 28.29], [2.45, 12.68, 28.37], [-0.08, 8.29, 27.03], [2.72, 0.72, 27.16], [2.55, 6.93, 27.16], [5.31, 14.21, 27.12], [5.05, 11.38, 26.95], [2.9, 3.88, 26.94], [2.5, 10.05, 26.84], [0.12, 2.15, 26.32]], "largest_force_eV_per_A": 0.029}, "notes_on_the_results": {"warnings": ["NdAlO₃'s bare levels, and so the dipole, are those of its partly filled plane, and may be far from a real surface's. So may the line-up, where the crystals hardly bond."]}, "run_times": ["structure search with the learned potential PET-MAD and D3 (204 atoms): 583 s on 16 vCPUs (Intel Xeon).", "r²SCAN+rVV10 potentials and edges of a bulk crystal in our DFT code (10 atoms): 5 s on 16 vCPUs (AMD EPYC).", "HSE06 band edges of a bulk crystal in our DFT code (10 atoms): 22 s on 16 vCPUs (AMD EPYC).", "r²SCAN+rVV10 relaxation of a slab in our DFT code, 7 runs (64 to 204 atoms): 246 to 3,492 s each on 16 vCPUs (Intel Xeon).", "r²SCAN+rVV10 single point of a slab in our DFT code, 7 runs (64 to 204 atoms): 114 to 895 s each on 16 vCPUs (Intel Xeon)."]}